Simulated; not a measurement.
{"formula": "CsGdNb6Cl18", "space_group": "R3", "property": "Bader charges", "method": {"name": "r²SCAN+rVV10, with Bader's analysis of the density", "program": "our DFT code", "known_error": "In our tests on over 100 crystals, our DFT code's and VASP's mean charges of an element differed by 0.01 e in the median, and by about 0.3 e at most, in perchlorates, where our DFT code's match a calculation with all the electrons."}, "notes": ["Sites are numbered by element in the order of the structure's list, and are given only where an element's atoms differ by 0.05 e or more.", "A Bader charge is not an oxidation state: in a salt it's usually smaller, and in an alloy it also counts how the atoms share the space.", "Our own script averages the atoms' charges, and gives any maximum of the density on a bond between two like atoms of a non-metal or metalloid to those atoms.", "The remaining notes are on the crystal's structure and ground state.", "The gap of a halide in r²SCAN+rVV10 is typically 25 to 35% too narrow, by our tests.", "r²SCAN+rVV10 can choose the wrong magnetic order, or give one to a crystal that really has none."], "caution": "The crystal's structure or ground state is in some doubt; see the notes after the results.", "values": {"mean_charges_e": {"Cs": 0.88, "Gd": 2.12, "Nb": 1.39, "Cl": -0.63}, "charges_of_unlike_sites_e": {"Cl1": -0.69, "Cl2": -0.57, "Cl3": -0.6, "Cl4": -0.71, "Cl5": -0.6, "Cl6": -0.6}, "mean_basin_volumes_Å3": {"Cs": 34.3, "Gd": 16.3, "Nb": 13.7, "Cl": 27.4}}, "structure": {"cell": {"a": 9.343, "c": 25.647}, "sites": [["Cs", "3a", 0, 0, -0.003], ["Gd", "3a", 0, 0, 0.2725], ["Nb", "9b", 0.04, 0.1964, 0.8206], ["Nb", "9b", 0.1784, 0.7085, 0.3949], ["Cl", "9b", 0.0277, 0.2478, 0.2142], ["Cl", "9b", 0.0544, 0.2504, 0.4414], ["Cl", "9b", 0.0481, 0.2303, 0.6644], ["Cl", "9b", 0.1163, 0.6948, 0.0015], ["Cl", "9b", 0.1358, 0.7196, 0.7745], ["Cl", "9b", 0.1461, 0.7149, 0.5498]], "relaxed_in": "r²SCAN+rVV10", "starting_structure": "a guess, made by putting other elements into another crystal's structure, and relaxing or resizing it with learned potentials"}, "ground_state": {"method": "r²SCAN+rVV10", "program": "our DFT code", "energy_above_hull_meV_per_atom": 0, "magnetic_order": "ferromagnetic", "kind_of_order_is_decided_in_this_method": false}, "notes_on_the_results": {"notes": ["The basins leave out 3% of the cell, where the density is under 0.001 electrons per bohr³.", "The remaining notes are on the crystal's structure and ground state.", "The magnetic order is undecided, since the lowest states are too close to rank with confidence. The spins lie 9.3 Å or more apart and hardly couple, so they would be paramagnetic at all but the lowest temperatures."]}, "run_times": {"this_property": ["Our DFT code, r²SCAN+rVV10 single point with Bader charges (26 atoms, 4×4×4 k-mesh, spin-polarised): 4.2 min on 16 vCPUs (Intel Xeon)."]}}